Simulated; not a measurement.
{"formula": "TaMo4Se10", "space_group": "P1", "property": "orbital make-up of the electronic states", "method": {"name": "r²SCAN+rVV10, with Löwdin's projections of the states", "program": "our DFT code", "known_error": "In our tests on 61 crystals, our DFT code and VASP agreed within 0.05 eV on a centre and 1 point on a share nine times in ten, but another choice of orbitals often changes a share by 10 to 60% of itself, and typically moves a centre by 0.1 eV, or by 0.3 for an early metal's d and 0.7 for a metal's p."}, "notes": ["Our DFT code projects the states on free atoms' orbitals, made orthogonal by Löwdin's method, and our own script averages over energy, so counts and shares are approximate.", "A shell's centre is the mean energy of the middle 80% of its filled states, over all its element's atoms, and its marks are the means around their 10% and 90% points. Its count includes its share of the bonds, so a formally empty shell has one too.", "Energies are from the Fermi level, and states are counted down to −17 eV. A shell may have gaps between its marks, so its centre is a mean and needn't be a level. Weight in a distant band can pull a mark far out, and the centre too.", "Densities of states are of both spins, and are converged to about 5%, except beside narrow peaks and in dips. Those at the Fermi level are averaged over about 0.1 eV, so beside a steep edge they take in its tail.", "The rest of the states lies in shells that aren't named, such as most elements' outer s, or in no orbital, as between the atoms. Most metals' empty p shells aren't projected on, so their neighbours' counts and shares take in part of that weight.", "These states are calculated without spin–orbit coupling, which would split Se 4p and Ta 5d."], "structure": {"cell": {"a": 5.797, "b": 6.688, "c": 8.858, "alpha": 100.91, "beta": 109.1, "gamma": 98.3}, "sites": [["Ta", "1a", 0, 0, 0], ["Mo", "1a", 0.1983, -0.0003, 0.4033], ["Mo", "1a", 0.397, 0, 0.7975], ["Mo", "1a", 0.5999, -0.0003, 0.2025], ["Mo", "1a", 0.795, -0.0001, 0.5968], ["Se", "1a", 0.0612, 0.7436, 0.5495], ["Se", "1a", 0.1979, 0.2559, 0.6517], ["Se", "1a", 0.2688, 0.7418, 0.9485], ["Se", "1a", 0.4061, 0.2575, 0.0517], ["Se", "1a", 0.4607, 0.7434, 0.3481], ["Se", "1a", 0.5973, 0.2557, 0.4505], ["Se", "1a", 0.6592, 0.742, 0.7449], ["Se", "1a", 0.7969, 0.2576, 0.8481], ["Se", "1a", 0.8634, 0.7419, 0.152], ["Se", "1a", 1.0006, 0.2575, 0.2552]], "relaxed_in": "r²SCAN+rVV10", "starting_structure": "a guess, made by putting other elements into another crystal's structure, and relaxing or resizing it with learned potentials"}, "values": {"filled_shells": {"Ta 5d": {"electrons_per_atom": 4.0, "centre_eV": null, "lower_mark_eV": null, "upper_mark_eV": -0.4}, "Mo 4d": {"electrons_per_atom": 5.2, "centre_eV": -2.64, "lower_mark_eV": null, "upper_mark_eV": -0.5}, "Se 4p": {"electrons_per_atom": 4.2, "centre_eV": -3.15, "lower_mark_eV": -5.3, "upper_mark_eV": -1.1}}, "states_at_the_fermi_level_per_eV_per_atom": 0.31, "mean_states_per_eV_per_atom_in_ranges_from_the_fermi_level": {"−1.5 to 0 eV": 0.68, "−0.3 to 0 eV": 0.44, "0 to 0.3 eV": 0.17, "0 to 1.5 eV": 0.052}, "shares_at_the_fermi_level_percent": {"Mo 4d": 57, "Se 4p": 26, "Ta 5d": 14, "the rest": 4}, "states_at_the_fermi_level_per_eV_per_atom_of_its_element": {"Ta 5d": 0.65, "Mo 4d": 0.67, "Se 4p": 0.12}}, "ground_state": {"method": "r²SCAN+rVV10", "program": "our DFT code", "energy_above_hull_meV_per_atom": 6, "magnetic_order": "none"}, "notes_on_the_results": {"notes": ["Part of Ta 5d lies far down, among the s bands, which pull its lower mark down to −8.7 eV, and can pull its centre too, which comes out at −2.73 eV, so neither is given as a value.", "Part of Mo 4d lies far down, among the s bands, which pull its lower mark down to −7.1 eV, so that isn't given as a value.", "Within 1.5 eV of the Fermi level the density of states, per eV and atom and averaged over about 0.1 eV, is highest (0.93) at the lower end of that range. Unaveraged, it is under 0.002, as in a gap or a very light band, from about +0.63 to +1.43 eV.", "The remaining notes are on the crystal's structure and ground state.", "The ground state's Fermi level lies about 0.6 eV below a gap of about 0.8 eV, with 1 hole between them for every 15 atoms."]}, "run_times": {"this_property": ["Our DFT code, r²SCAN+rVV10 single point with density of states (15 atoms, 210 k-points, 960-point k-mesh for the density of states): 4.2 min on 16 vCPUs (AMD EPYC)."]}}